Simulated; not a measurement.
{"material": "R-3m ScAlCO(11-20) on R-3m CsICl₂(10-11)", "family": "junctions of semiconductors and insulators", "design": {"substrate": "CsICl2", "film": "ScAlCO", "fit": 1}, "method": "One abrupt interface between two stoichiometric slabs in vacuum, at 0 K, with the film strained to the substrate. Indices are on the axes of each space group's standard setting. Each crystal was relaxed beforehand in r²SCAN+rVV10 in VASP. The learned potential PET-MAD ranked its faces and endings, and with D3 chose the arrangement, and but for magnetic metals and some other magnets set the film's thinning and inner displacements and each slab's far face, which DFT holds as they are. r²SCAN+rVV10 in our DFT code (PAW, 480 eV, dipole correction) relaxed up to 6 Å on each side of the interface, and the same atoms of each slab alone, for up to three pairs of endings. The values are those of the pair with the highest work of separation less the cost of its two cuts, which is the potential's less what the bare slabs gain in DFT. Band edges are those of the unstrained bulk crystals in HSE06, plus any spin–orbit shift from r²SCAN in VASP, lined up by the atoms' potentials in each slab's middle, and followed to the interface along any field there.", "check_against_measurements": {"summary": "The valence offsets were compared with published measurements on 103 pairs, whatever face was measured, and the conduction offsets on 40, many of them derived from measured gaps. They were 0.91 and 0.93 eV off (root mean square). Half of the valence offsets were within 0.38 eV, but 19 missed by over 1 eV, and the worst by 3.9 eV. Sorted afterwards, those with a face that is said to be made neutral by a partly filled plane, or with a warning of a field, did no better than predicting no change, and those with a gap of over 6 eV were about 1.2 eV off. The work and the dipole are unchecked. About a fifth of the library was added after this comparison: most of its magnets, ordered alloys and semimetals, every crystal of over 24 atoms, and those with Pr, Nd or a noble gas.", "properties": {"valence offset": {"bar": "missed, with a mean error in a change of 0.92 eV, against a bar of 0.35 and 1.76 for predicting no change", "least_change_taken_as_resolved": "0.95 eV"}, "conduction offset": {"bar": "missed, with a mean error in a change of 0.70 eV, against a bar of 0.35 and 1.42 for predicting no change", "least_change_taken_as_resolved": "0.95 eV"}}}, "known_limit": "Our DFT code often warns that a k-mesh, which is shifted off Γ, lacks the crystal's symmetry. For 107 bulk crystals with that warning, the HSE06 gaps were within 0.1 eV of VASP's. Its effect on the slabs is untested.", "warnings": ["Nothing tests how far the two crystals would react in time, or whether this interface could be grown. Other faces, endings or oxygen contents can give very different values."], "caution": "Some of these results are doubtful; see the notes after them.", "substrate": {"formula": "CsICl2", "space_group": "R-3m", "lattice_lengths_A": [6.236, 6.236, 12.248], "face": "(10-11)", "cells_in_the_ending": 2, "outer_planes_before_relaxing": "I, Cl₂ at 1.0 Å, Cs₂ at 2.5 Å", "on_the_relaxed_bare_face": "each element's outermost atom lies at a depth of 0.0 Å for I, 0.1 Å for Cl and 2.2 Å for Cs", "hse06_gap_eV": 3.21, "r2scan_rvv10_gap_without_spin_orbit_coupling_eV": 2.47, "spin_orbit_coupling_included": true, "bare_ionisation_energy_eV": 7.79, "bare_electron_affinity_eV": 4.58}, "film": {"formula": "ScAlCO", "space_group": "R-3m", "lattice_lengths_A": [3.268, 3.268, 30.049], "face": "(11-20)", "cells_in_the_ending": 1, "outer_planes_before_relaxing": "Sc₂Al₂C₂O₂, Sc₂Al₂C₂O₂ at 1.6 Å", "on_the_relaxed_bare_face": "each element's outermost atom lies at a depth of 0.0 Å for C, 0.0 Å for Sc, 0.1 Å for O and 0.3 Å for Al", "note": "The lattice lengths are the unstrained crystal's, and the bare levels the strained film's.", "hse06_gap_eV": 1.17, "r2scan_rvv10_gap_without_spin_orbit_coupling_eV": 0.6, "spin_orbit_coupling_included": false, "bare_ionisation_energy_eV": 3.9, "bare_electron_affinity_eV": 2.73}, "fit": "1 cell of ScAlCO(11-20) on 2 of CsICl₂(10-11), with [1-100] along [01-1-1], in 55.7 Å² and 144 atoms; the film is strained by +2.1% and −3.9% in the plane and +0.5% along its normal", "values": {"valence_offset_eV": 2.51, "conduction_offset_eV": 0.48, "work_of_separation_J_per_m2": 1.84, "shortest_distance_across_A": 2.21, "interface_dipole_eV": -1.38, "alignment": "staggered (type II), with the lower conduction edge in CsICl₂ and the higher valence edge in ScAlCO"}, "standard_errors": {"valence_offset_eV": 0.2, "conduction_offset_eV": 0.2, "interface_dipole_eV": 0.2}, "definitions": {"valence_offset_eV": "The film's valence edge less the substrate's.", "conduction_offset_eV": "The film's conduction edge less the substrate's.", "work_of_separation_J_per_m2": "The energy to part the interface into two relaxed slabs, with the film still strained.", "shortest_distance_across_A": "The shortest distance between an atom of the substrate and one of the film.", "interface_dipole_eV": "How far joining raises the film's levels against the substrate's, from where a common vacuum level puts them.", "standard_errors": "Rough allowances for tied endings, a field in a slab, charge in r²SCAN's bands or a semimetal's gap on the k-mesh. They aren't statistical, and leave out the method's own error."}, "search": ["the learned potential PET-MAD, with D3's dispersion, relaxed 48 placings of 4 pairs of endings, and has a work of separation of 1.90 J/m² for this one", "CsICl₂(10-11) is made neutral by a partly filled outer plane, and ends, before relaxing and in 2 cells of its face, in I, Cl₂ at 1.0 Å, Cs₂ at 2.5 Å", "ScAlCO ends, before relaxing and in one cell of its face, in Sc₂Al₂C₂O₂, Sc₂Al₂C₂O₂ at 1.6 Å"], "other_endings": ["in the same DFT with CsICl₂ ending in Cl, I at 1.0 Å, Cl at 2.1 Å, which ranks 0.29 J/m² behind: valence offset +2.43 eV, conduction offset +0.39 eV, dipole −1.46 eV and work of separation 1.55 J/m², with a bare ionisation energy of 7.79 eV for CsICl₂ and C–Cl nearest across (its joined cell's furthest atom, of Cl, moved 3.13 Å; less sure, for a rearranged joined cell, a rearranged bare slab and the start of a reaction or of mixing)", "in the same DFT with ScAlCO ending in ScAlCO, Sc₂Al₂C₂O₂ at 1.6 Å (the cut goes through a plane of Sc₂Al₂C₂O₂, and leaves it partly filled, with ScAlCO), which ranks 0.59 J/m² behind: valence offset +2.50 eV, conduction offset +0.46 eV, dipole −1.35 eV and work of separation 1.50 J/m², with a bare ionisation energy of 3.93 eV for ScAlCO and C–I nearest across (its joined cell's furthest atom, of Cl, moved 2.56 Å; less sure, for a field in a slab, charge in r²SCAN's own bands, a rearranged joined cell, a rearranged bare slab and the start of a reaction or of mixing)"], "bonding": "shortest distance across 2.21 Å (C–I, the film's atom first); contacts within 1.17 times their covalent radii and 0.7 Å of both atoms' shortest: C–I 1.8 per nm² at 2.21 Å, Al–Cl 1.8 per nm² at 2.30 Å, Sc–Cl 3.6 per nm² at 2.45–2.63 Å", "structure": {"cell_A": [[1.871, 5.112, 0.0], [-9.016, 5.112, 0.0], [0.0, 0.0, 57.6]], "symbols": "I Cl Cl Cs Cs Cl Cl I I Cl Cl Cs Cs Cl Cl I I Cl Cl Cs Cs Cl Cl I I Cl Cl Cs Cs Cl Cl I Sc Sc Al Al C C O O Sc Sc Al Al C C O O Sc Sc Al Al C C O O Sc Sc Al Al C C O O Sc Sc Al Al C C O O Sc Sc Al Al C C O O Sc Sc Al Al C C O O Sc Sc Al Al C C O O Sc Sc Al Al C C O O Sc Sc Al Al C C O O Sc Sc Al Al C C O O Sc Sc Al Al C C O O Sc Sc Al Al C C O O Sc Sc Al Al C C O O", "substrate_atoms": 32, "positions_from_the_learned_potential_A": [[-5.7, 6.72, 7.71], [-8.07, 5.9, 8.51], [-3.35, 7.4, 7.19], [-5.4, 3.92, 10.2], [0.39, 3.9, 9.99], [-6.08, 7.19, 11.62], [-2.57, 1.97, 11.29], [-8.01, 5.84, 12.61], [-2.57, 5.77, 12.47], [0.98, 4.49, 13.61], [-4.47, 4.49, 13.61], [-5.27, 7.73, 15.05], [-1.7, 2.62, 15.05], [-7.95, 5.85, 16.49], [-2.51, 5.85, 16.49], [1.02, 4.52, 17.52], [-4.42, 4.52, 17.52], [-0.89, 3.18, 18.55], [-4.47, 8.29, 18.55], [-7.14, 6.42, 19.99], [-1.7, 6.42, 19.99], [1.06, 4.55, 21.44], [-4.38, 4.55, 21.44], [-0.73, 3.27, 22.7], [-4.39, 8.32, 22.46], [-2.52, 1.95, 24.06], [-6.33, 6.96, 23.53], [-6.9, 10.03, 24.98], [-3.58, 5.32, 24.68], [-7.06, 7.06, 27.16], [-5.59, 3.24, 26.42], [-1.39, 3.74, 27.38], [-2.85, 5.94, 50.37], [-0.14, 0.84, 50.29], [-5.77, 8.19, 50.13], [-1.6, 3.56, 50.07], [-0.69, 5.21, 50.41], [-7.32, 7.09, 50.3], [-4.06, 7.74, 50.28], [-3.32, 3.98, 50.18], [-4.79, 3.52, 48.8], [0.86, 3.37, 48.7], [-6.76, 6.03, 48.72], [-0.65, 5.97, 48.6], [-1.12, 2.25, 48.71], [-6.18, 9.64, 48.78], [-5.05, 5.51, 48.57], [-2.35, 6.6, 48.51], [-3.75, 6.0, 47.08], [-0.12, 0.87, 47.01], [-5.82, 8.61, 47.04], [-1.59, 3.36, 47.04], [-0.22, 4.8, 47.05], [-7.17, 7.16, 47.05], [-4.09, 8.08, 47.02], [-3.33, 3.93, 47.05], [-4.64, 3.43, 45.42], [0.81, 3.43, 45.43], [-6.75, 6.08, 45.42], [-0.65, 5.9, 45.42], [-1.2, 2.25, 45.42], [-8.07, 4.62, 45.42], [-4.98, 5.51, 45.43], [-2.42, 6.46, 45.42], [-3.7, 5.99, 43.78], [-0.13, 0.88, 43.78], [-5.82, 8.64, 43.78], [-1.59, 3.34, 43.78], [-0.27, 4.81, 43.78], [-7.13, 7.17, 43.78], [-4.05, 8.06, 43.78], [-3.36, 3.91, 43.78], [-4.64, 3.43, 42.14], [0.81, 3.43, 42.14], [-6.75, 6.08, 42.14], [-0.65, 5.9, 42.14], [-1.2, 2.25, 42.14], [-8.07, 4.62, 42.14], [-4.98, 5.51, 42.14], [-2.42, 6.46, 42.14], [-3.7, 5.99, 40.5], [-0.13, 0.88, 40.5], [-5.82, 8.64, 40.5], [-1.59, 3.34, 40.5], [-0.27, 4.81, 40.5], [-7.13, 7.17, 40.5], [-4.05, 8.06, 40.5], [-3.36, 3.91, 40.5], [-4.64, 3.43, 38.86], [0.81, 3.43, 38.86], [-6.75, 6.08, 38.86], [-0.65, 5.9, 38.86], [-1.2, 2.25, 38.86], [-8.07, 4.62, 38.86], [-4.98, 5.51, 38.86], [-2.42, 6.46, 38.86], [-3.7, 5.99, 37.22], [-0.13, 0.88, 37.22], [-5.82, 8.64, 37.22], [-1.59, 3.34, 37.22], [-0.27, 4.81, 37.22], [-7.13, 7.17, 37.21], [-4.05, 8.06, 37.22], [-3.36, 3.91, 37.21], [-4.64, 3.43, 35.57], [0.81, 3.43, 35.57], [-6.75, 6.08, 35.57], [-0.65, 5.9, 35.57], [-1.2, 2.25, 35.57], [-8.07, 4.62, 35.57], [-4.98, 5.51, 35.57], [-2.42, 6.46, 35.57], [-3.7, 5.99, 33.93], [-0.13, 0.88, 33.93], [-5.82, 8.64, 33.93], [-1.59, 3.34, 33.93], [-0.27, 4.81, 33.93], [-7.13, 7.17, 33.93], [-4.05, 8.06, 33.93], [-3.36, 3.91, 33.93], [-4.6, 3.41, 32.25], [0.8, 3.43, 32.34], [-6.75, 6.07, 32.32], [-0.64, 5.91, 32.3], [-1.16, 2.25, 32.29], [-8.12, 4.64, 32.35], [-5.02, 5.49, 32.32], [-2.38, 6.45, 32.33], [-3.68, 5.91, 30.56], [-0.07, 0.86, 30.63], [-5.82, 8.6, 30.81], [-1.57, 3.41, 30.71], [-0.23, 4.86, 30.59], [-7.19, 7.18, 30.65], [-4.14, 7.96, 30.82], [-3.26, 3.96, 30.84], [-5.55, 3.44, 28.82], [1.04, 3.46, 29.05], [-6.75, 5.95, 29.13], [-0.82, 6.17, 29.24], [-1.22, 2.31, 29.05], [-6.03, 9.54, 29.14], [-5.08, 5.36, 29.15], [-2.47, 6.75, 29.15]], "relaxed_positions_A": [[-5.7, 6.72, 7.71], [-8.07, 5.9, 8.51], [-3.35, 7.4, 7.19], [-5.4, 3.92, 10.2], [0.39, 3.9, 9.99], [-6.08, 7.19, 11.62], [-2.57, 1.97, 11.29], [-8.01, 5.84, 12.61], [-2.57, 5.77, 12.47], [0.98, 4.49, 13.61], [-4.47, 4.49, 13.61], [-5.27, 7.73, 15.05], [-1.7, 2.62, 15.05], [-7.95, 5.85, 16.49], [-2.51, 5.85, 16.49], [1.02, 4.52, 17.52], [-4.42, 4.52, 17.52], [-0.89, 3.18, 18.55], [-4.47, 8.29, 18.55], [-7.14, 6.42, 19.99], [-1.7, 6.42, 19.99], [1.06, 4.55, 21.44], [-4.38, 4.55, 21.44], [-0.78, 3.25, 22.67], [-4.44, 8.31, 22.44], [-2.59, 1.92, 23.91], [-6.37, 6.94, 23.47], [-6.89, 9.98, 25.16], [-3.62, 5.34, 24.77], [-7.05, 7.05, 27.11], [-5.61, 3.24, 26.39], [-1.39, 3.7, 27.33], [-2.86, 5.94, 50.35], [-0.15, 0.84, 50.27], [-5.78, 8.18, 50.11], [-1.61, 3.56, 50.05], [-0.7, 5.2, 50.39], [-7.33, 7.09, 50.28], [-4.07, 7.74, 50.26], [-3.33, 3.98, 50.16], [-4.8, 3.52, 48.78], [0.85, 3.37, 48.68], [-6.77, 6.02, 48.7], [-0.66, 5.96, 48.58], [-1.13, 2.24, 48.69], [-6.19, 9.64, 48.77], [-5.05, 5.5, 48.55], [-2.36, 6.6, 48.49], [-3.76, 5.99, 47.06], [-0.12, 0.87, 46.99], [-5.83, 8.61, 47.02], [-1.6, 3.36, 47.02], [-0.23, 4.8, 47.03], [-7.18, 7.16, 47.03], [-4.1, 8.07, 47.0], [-3.34, 3.93, 47.03], [-4.65, 3.43, 45.41], [0.8, 3.43, 45.41], [-6.76, 6.08, 45.41], [-0.66, 5.89, 45.41], [-1.21, 2.25, 45.41], [-8.08, 4.61, 45.4], [-4.99, 5.5, 45.41], [-2.43, 6.46, 45.4], [-3.71, 5.98, 43.76], [-0.14, 0.87, 43.76], [-5.82, 8.63, 43.76], [-1.59, 3.34, 43.76], [-0.27, 4.8, 43.76], [-7.14, 7.17, 43.76], [-4.05, 8.06, 43.76], [-3.37, 3.91, 43.76], [-4.65, 3.43, 42.12], [0.8, 3.43, 42.12], [-6.76, 6.08, 42.12], [-0.66, 5.89, 42.12], [-1.21, 2.25, 42.12], [-8.08, 4.61, 42.12], [-4.99, 5.5, 42.12], [-2.43, 6.46, 42.12], [-3.71, 5.98, 40.48], [-0.14, 0.87, 40.48], [-5.82, 8.63, 40.48], [-1.59, 3.34, 40.48], [-0.27, 4.8, 40.48], [-7.14, 7.17, 40.48], [-4.05, 8.06, 40.48], [-3.37, 3.91, 40.48], [-4.65, 3.43, 38.84], [0.8, 3.43, 38.84], [-6.76, 6.08, 38.84], [-0.66, 5.89, 38.84], [-1.21, 2.25, 38.84], [-8.08, 4.61, 38.84], [-4.99, 5.5, 38.84], [-2.43, 6.46, 38.84], [-3.71, 5.98, 37.2], [-0.14, 0.87, 37.2], [-5.82, 8.63, 37.2], [-1.59, 3.34, 37.2], [-0.27, 4.8, 37.2], [-7.14, 7.17, 37.2], [-4.05, 8.06, 37.2], [-3.37, 3.91, 37.2], [-4.65, 3.43, 35.55], [0.8, 3.43, 35.56], [-6.76, 6.08, 35.55], [-0.66, 5.89, 35.55], [-1.21, 2.25, 35.55], [-8.08, 4.61, 35.55], [-4.99, 5.5, 35.55], [-2.43, 6.46, 35.55], [-3.71, 5.98, 33.91], [-0.14, 0.87, 33.91], [-5.82, 8.63, 33.91], [-1.59, 3.34, 33.91], [-0.27, 4.8, 33.91], [-7.14, 7.17, 33.91], [-4.05, 8.06, 33.91], [-3.37, 3.91, 33.91], [-4.61, 3.41, 32.23], [0.79, 3.42, 32.32], [-6.75, 6.06, 32.29], [-0.66, 5.91, 32.28], [-1.16, 2.24, 32.26], [-8.13, 4.63, 32.32], [-5.02, 5.48, 32.3], [-2.39, 6.45, 32.32], [-3.67, 5.9, 30.54], [-0.08, 0.86, 30.62], [-5.82, 8.58, 30.79], [-1.59, 3.39, 30.67], [-0.25, 4.86, 30.55], [-7.21, 7.17, 30.62], [-4.15, 7.95, 30.8], [-3.28, 3.94, 30.81], [-5.54, 3.45, 28.83], [1.04, 3.46, 29.04], [-6.74, 5.95, 29.11], [-0.83, 6.17, 29.2], [-1.21, 2.28, 29.01], [-6.01, 9.53, 29.1], [-5.06, 5.37, 29.13], [-2.48, 6.76, 29.12]], "largest_force_eV_per_A": 0.048}, "notes_on_the_results": {"warnings": ["CsICl₂'s bare levels, and so the dipole, are those of its partly filled plane, and may be far from a real surface's. So may the line-up, where the crystals hardly bond.", "In r²SCAN's narrower gaps the two crystals' bands overlap, so charge that passes between them may make the offsets too small.", "The joined cell has rearranged, moving an atom of I in CsICl₂ by 5.9 Å, and another search could end elsewhere.", "The crystals have begun to react or mix, and the values include that. These atoms have lost at least half of their shortest bonds to their own crystal, and are bonded to the other: 1 Cl of CsICl₂ (from I to Sc) and 1 I of CsICl₂ (from Cl to C).", "Alone, the slab of CsICl₂ has rearranged, moving an atom of Cl by 2.0 Å. Its bare levels are that slab's, and the work is measured against it."]}, "run_times": ["structure search with the learned potential PET-MAD and D3 (144 atoms): 455 s on 16 vCPUs (AMD EPYC).", "r²SCAN+rVV10 potentials and edges of a bulk crystal in our DFT code, 2 runs (4 to 8 atoms): 5 to 6 s each on 16 vCPUs (AMD EPYC, Intel Xeon).", "HSE06 band edges of a bulk crystal in our DFT code, 2 runs (4 to 8 atoms): 6 s each on 16 vCPUs (AMD EPYC).", "r²SCAN+rVV10 relaxation of a slab in our DFT code, 7 runs (32 to 144 atoms): 55 to 1,002 s each on 16 vCPUs (Intel Xeon).", "r²SCAN+rVV10 single point of a slab in our DFT code, 7 runs (32 to 144 atoms): 25 to 240 s each on 16 vCPUs (Intel Xeon)."]}